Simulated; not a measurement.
{"material": "Pm-3m HoHg(100) on Pm-3m Mg₃NF₃(100)", "family": "metals on semiconductors and insulators", "design": {"substrate": "Mg3NF3", "film": "HoHg", "fit": 1}, "method": "One abrupt interface between two stoichiometric slabs in vacuum, at 0 K, with the film strained to the substrate. Indices are on the axes of each space group's standard setting. Each crystal was relaxed beforehand in r²SCAN+rVV10 in VASP. The learned potential PET-MAD ranked its faces and endings, and with D3 chose the arrangement, and but for magnetic metals and some other magnets set the film's thinning and inner displacements and each slab's far face, which DFT holds as they are. r²SCAN+rVV10 in our DFT code (PAW, 480 eV, dipole correction) relaxed up to 6 Å on each side of the interface, and the same atoms of each slab alone, for up to three pairs of endings. The values are those of the pair with the highest work of separation less the cost of its two cuts, which is the potential's less what the bare slabs gain in DFT. Band edges are those of the unstrained bulk crystals in HSE06, plus any spin–orbit shift from r²SCAN in VASP, lined up by the atoms' potentials in each slab's middle, and followed to the interface along any field there.", "check_against_measurements": {"summary": "The barriers were compared with published measurements on 249 pairs, whatever face was measured and with a pair's two barriers related by its measured gap, and were 0.45 eV off for electrons and 0.53 for holes (root mean square), with the largest misses on wide gaps. Their differences between two substrates under one metal beat predicting none, though for electrons only narrowly without the gaps of over 5 eV, but those between two metals on one substrate didn't: they were 0.44 eV off against 0.38, though 70% of those measured at 0.2 eV or more had the right sign. The works were compared with those of 62 pairs, mostly from liquid drops on ceramics or glass and then raised by 28% (the median by which the solid metals' calculated surface energies exceed their liquids' measured surface tensions), and were 0.76 J/m² too high on average, most of all on nitrides, SiC and diamond, and their differences were worse than predicting none (1.04 against 0.54 J/m²). The dipole is unchecked. Where two metals' barriers were calculated to differ by 0.65 eV or more, the measured difference was typically a third of that, so a ranking of metals is the calculation's, and may not hold in real contacts. The 25 electron barriers that were calculated at 0.6 eV or less, with 1.5 eV or more for holes, were 0.5 eV too low on average. About a fifth of the library was added after this comparison: most of its magnets, ordered alloys and semimetals, every crystal of over 24 atoms, and those with Pr, Nd or a noble gas. Eleven electron barriers with those metals, seven of them Cr's, were then 0.77 eV off, or 0.43 without Cr on BN, which was 2.2 eV too low. Three more were stopped unfinished.", "properties": {"electron barrier": {"bar": "missed, with an error in a change of substrate of 0.63 eV, against a bar of 0.40 and 1.31 for predicting no change", "least_change_taken_as_resolved": "0.65 eV"}, "hole barrier": {"bar": "missed, with an error in a change of substrate of 0.80 eV, against a bar of 0.40 and 1.71 for predicting no change", "least_change_taken_as_resolved": "0.8 eV"}}, "failed": {"a barrier's change between two metals on one substrate": "an error of 0.44 eV, against a bar of 0.40 and 0.38 for predicting no change", "work of separation": "an error in a change of 1.04 J/m², against a bar of 0.45 and 0.54 for predicting no change"}}, "known_limit": "Against measurements of liquid metals on crystals with a gap, this method's works of separation did worse than predicting no change. They are those of ideal, clean faces, and can be many times the measured ones, above all on diamond, SiC and nitrides. Where our DFT code holds a lanthanide's 4f shell in the core, it uses pslibrary's PAW files with an added f projector. That projector was set by agreement with VASP, so a repeat in VASP isn't wholly independent.", "warnings": ["The 4f electrons of Ho are held in the core, as for a trivalent atom, by pslibrary's PAW files with an added f projector that was set by agreement with VASP.", "Nothing tests how far the two crystals would react in time, or whether this interface could be grown. Other faces, endings or oxygen contents can give very different values."], "caution": "Some of these results are doubtful; see the notes after them.", "substrate": {"formula": "Mg3NF3", "space_group": "Pm-3m", "lattice_lengths_A": [4.181, 4.181, 4.181], "face": "(100)", "cells_in_the_ending": 1, "outer_planes_before_relaxing": "Mg₂NF, MgF₂ at 2.1 Å", "on_the_relaxed_bare_face": "each element's outermost atom lies at a depth of 0.0 Å for F, 0.2 Å for Mg and 0.2 Å for N", "hse06_gap_eV": 5.48, "r2scan_rvv10_gap_without_spin_orbit_coupling_eV": 4.52, "spin_orbit_coupling_included": false, "bare_ionisation_energy_eV": 6.04, "bare_electron_affinity_eV": 0.56}, "film": {"formula": "HoHg", "space_group": "Pm-3m", "lattice_lengths_A": [3.66, 3.66, 3.66], "face": "(100)", "cells_in_the_ending": 1, "outer_planes_before_relaxing": "Ho, Hg at 1.8 Å", "on_the_relaxed_bare_face": "each element's outermost atom lies at a depth of 0.0 Å for Ho and 1.4 Å for Hg", "note": "The lattice lengths are the unstrained crystal's, and the bare levels the strained film's.", "bare_work_function_eV": 3.35}, "fit": "5 cells of HoHg(100) on 4 of Mg₃NF₃(100), with [02-1] along [010], in 69.9 Å² and 180 atoms; the film is strained by +2.2% and +2.2% in the plane and −2.7% along its normal", "values": {"electron_barrier_eV": 1.55, "hole_barrier_eV": 3.93, "work_of_separation_J_per_m2": 1.2, "shortest_distance_across_A": 2.32, "interface_dipole_eV": 1.25}, "standard_errors": {}, "definitions": {"electron_barrier_eV": "The substrate's conduction edge less the Fermi level.", "hole_barrier_eV": "The Fermi level less the substrate's valence edge.", "work_of_separation_J_per_m2": "The energy to part the interface into two relaxed slabs, with the film still strained.", "shortest_distance_across_A": "The shortest distance between an atom of the substrate and one of the film.", "interface_dipole_eV": "How far joining raises the film's levels against the substrate's, from where a common vacuum level puts them."}, "search": ["the learned potential PET-MAD, with D3's dispersion, relaxed 32 placings of 4 pairs of endings, and has a work of separation of 1.28 J/m² for this one", "Mg₃NF₃ ends, before relaxing and in one cell of its face, in Mg₂NF, MgF₂ at 2.1 Å", "HoHg ends, before relaxing and in one cell of its face, in Ho, Hg at 1.8 Å", "the potential has no spin, and was given Y in place of Ho"], "other_endings": ["in the same DFT with Mg₃NF₃ ending in MgF₂, Mg₂NF at 2.1 Å, which ranks 0.30 J/m² behind: electron barrier 1.06 eV, hole barrier 4.42 eV, dipole +2.46 eV and work of separation 0.90 J/m², with a bare ionisation energy of 5.31 eV for Mg₃NF₃ and Ho–F nearest across (its joined cell's furthest atom, of Ho, moved 0.57 Å; less sure, for a field in a slab)", "in the same DFT with HoHg ending in Hg, Ho at 1.8 Å, which ranks 0.59 J/m² behind: electron barrier 2.69 eV, hole barrier 2.80 eV, dipole +1.11 eV and work of separation 0.65 J/m², with a bare work function of 4.36 eV for HoHg and Hg–N nearest across (its joined cell's furthest atom, of Hg, moved 0.39 Å)"], "bonding": "shortest distance across 2.32 Å (Ho–N, the film's atom first); contacts within 1.17 times their covalent radii and 0.7 Å of both atoms' shortest: Ho–N 5.7 per nm² at 2.32–2.38 Å, Hg–Mg 1.4 per nm² at 3.13 Å, Ho–Mg 2.9 per nm² at 3.64–3.69 Å", "structure": {"cell_A": [[8.362, 0.0, 0.0], [0.0, 8.362, 0.0], [0.0, 0.0, 48.0]], "symbols": "Mg F F Mg Mg N F Mg F F Mg Mg N F Mg F F Mg Mg N F Mg F F Mg Mg N F Mg F F Mg Mg N F Mg F F Mg Mg N F Mg F F Mg Mg N F Mg F F Mg Mg N F Mg F F Mg Mg N F Mg F F Mg Mg N F Mg F F Mg Mg N F Mg F F Mg Mg N F Mg F F Mg Mg N F Mg F F Mg Mg N F Mg F F Mg Mg N F Mg F F Mg Mg N F Mg F F Mg Mg N F Mg F F Mg Mg N F Mg F F Mg Mg N F Mg F F Mg Mg N F Hg Ho Hg Ho Hg Ho Hg Ho Hg Ho Hg Ho Hg Ho Hg Ho Hg Ho Hg Ho Hg Ho Hg Ho Hg Ho Hg Ho Hg Ho Hg Ho Hg Ho Hg Ho Hg Ho Hg Ho", "substrate_atoms": 140, "positions_from_the_learned_potential_A": [[2.09, 2.09, 7.05], [2.08, 8.36, 6.98], [8.36, 2.09, 6.98], [8.36, 2.09, 9.07], [2.09, 8.36, 9.07], [2.09, 2.09, 9.1], [8.36, 8.36, 9.11], [2.09, 2.09, 11.19], [2.09, 8.36, 11.19], [8.36, 2.09, 11.19], [0.0, 2.09, 13.29], [2.09, 0.0, 13.29], [2.09, 2.09, 13.29], [0.0, 0.0, 13.29], [2.09, 2.09, 15.38], [2.09, 0.0, 15.38], [0.0, 2.09, 15.38], [0.0, 2.09, 17.47], [2.09, 0.0, 17.47], [2.09, 2.09, 17.47], [0.0, 0.0, 17.47], [2.09, 2.09, 19.56], [2.09, 0.0, 19.56], [0.0, 2.09, 19.56], [0.0, 2.09, 21.63], [2.09, 0.0, 21.63], [2.08, 2.09, 21.67], [0.0, 0.0, 21.69], [2.04, 2.06, 23.74], [2.07, 8.36, 23.83], [0.01, 2.09, 23.84], [0.01, 2.11, 26.08], [2.08, 8.36, 25.95], [2.15, 2.1, 26.05], [8.35, 0.04, 25.64], [2.09, 6.27, 7.05], [2.08, 4.18, 6.98], [8.36, 6.27, 6.98], [8.36, 6.27, 9.07], [2.09, 4.18, 9.07], [2.09, 6.27, 9.1], [8.36, 4.18, 9.11], [2.09, 6.27, 11.19], [2.09, 4.18, 11.19], [8.36, 6.27, 11.19], [0.0, 6.27, 13.29], [2.09, 4.18, 13.29], [2.09, 6.27, 13.29], [0.0, 4.18, 13.29], [2.09, 6.27, 15.38], [2.09, 4.18, 15.38], [0.0, 6.27, 15.38], [0.0, 6.27, 17.47], [2.09, 4.18, 17.47], [2.09, 6.27, 17.47], [0.0, 4.18, 17.47], [2.09, 6.27, 19.56], [2.09, 4.18, 19.56], [0.0, 6.27, 19.56], [0.0, 6.27, 21.64], [2.09, 4.18, 21.64], [2.09, 6.28, 21.67], [0.0, 4.19, 21.68], [2.09, 6.29, 23.74], [2.08, 4.18, 23.78], [0.01, 6.29, 23.82], [0.0, 6.32, 25.89], [2.08, 4.17, 25.81], [2.1, 6.25, 26.04], [0.01, 4.18, 25.62], [6.27, 2.09, 7.05], [6.27, 8.36, 6.98], [4.18, 2.09, 6.98], [4.18, 2.09, 9.07], [6.27, 8.36, 9.07], [6.27, 2.09, 9.1], [4.18, 8.36, 9.11], [6.27, 2.09, 11.19], [6.27, 8.36, 11.19], [4.18, 2.09, 11.19], [4.18, 2.09, 13.29], [6.27, 0.0, 13.29], [6.27, 2.09, 13.29], [4.18, 0.0, 13.29], [6.27, 2.09, 15.38], [6.27, 0.0, 15.38], [4.18, 2.09, 15.38], [4.18, 2.09, 17.47], [6.27, 0.0, 17.47], [6.27, 2.09, 17.47], [4.18, 0.0, 17.47], [6.27, 2.09, 19.56], [6.27, 0.0, 19.56], [4.18, 2.09, 19.56], [4.18, 2.09, 21.65], [6.27, 0.0, 21.62], [6.28, 2.08, 21.67], [4.18, 0.0, 21.69], [6.34, 2.02, 23.74], [6.29, 0.0, 23.83], [4.18, 2.09, 23.74], [4.18, 2.06, 25.72], [6.25, 0.01, 26.12], [6.23, 2.17, 25.99], [4.19, 8.35, 25.55], [6.27, 6.27, 7.05], [6.27, 4.18, 6.98], [4.18, 6.27, 6.98], [4.18, 6.27, 9.07], [6.27, 4.18, 9.07], [6.27, 6.27, 9.1], [4.18, 4.18, 9.11], [6.27, 6.27, 11.19], [6.27, 4.18, 11.19], [4.18, 6.27, 11.19], [4.18, 6.27, 13.29], [6.27, 4.18, 13.29], [6.27, 6.27, 13.29], [4.18, 4.18, 13.29], [6.27, 6.27, 15.38], [6.27, 4.18, 15.38], [4.18, 6.27, 15.38], [4.18, 6.27, 17.47], [6.27, 4.18, 17.47], [6.27, 6.27, 17.47], [4.18, 4.18, 17.47], [6.27, 6.27, 19.56], [6.27, 4.18, 19.56], [4.18, 6.27, 19.56], [4.18, 6.27, 21.64], [6.27, 4.18, 21.64], [6.27, 6.28, 21.66], [4.18, 4.18, 21.69], [6.28, 6.35, 23.73], [6.29, 4.19, 23.71], [4.18, 6.28, 23.79], [4.19, 6.28, 25.85], [6.28, 4.19, 25.66], [6.27, 6.21, 26.0], [4.17, 4.2, 25.57], [6.13, 1.18, 41.02], [6.97, 3.69, 39.41], [6.13, 1.19, 37.56], [6.97, 3.69, 35.75], [6.13, 1.18, 33.96], [6.89, 3.61, 31.98], [4.64, 8.27, 28.87], [5.99, 2.44, 28.28], [7.8, 6.19, 41.02], [0.28, 0.34, 39.41], [7.81, 6.21, 37.56], [0.28, 0.35, 35.75], [7.8, 6.2, 33.96], [0.25, 0.45, 32.44], [7.96, 6.22, 30.85], [8.03, 0.35, 29.33], [2.78, 7.87, 41.02], [3.62, 2.01, 39.41], [2.79, 7.88, 37.56], [3.62, 2.02, 35.75], [2.79, 7.88, 33.96], [3.71, 2.04, 32.04], [2.44, 8.02, 30.71], [2.41, 2.1, 28.38], [4.46, 4.52, 41.02], [5.29, 7.03, 39.41], [4.46, 4.54, 37.56], [5.3, 7.04, 35.75], [4.46, 4.53, 33.96], [5.25, 7.1, 31.91], [4.14, 4.34, 29.87], [6.34, 5.95, 28.32], [1.11, 2.85, 41.02], [1.95, 5.36, 39.41], [1.12, 2.86, 37.56], [1.95, 5.37, 35.75], [1.12, 2.86, 33.96], [2.05, 5.18, 32.14], [0.14, 3.69, 29.28], [2.05, 6.15, 28.38]], "relaxed_positions_A": [[2.09, 2.09, 7.05], [2.08, 8.36, 6.98], [8.36, 2.09, 6.98], [8.36, 2.09, 9.07], [2.09, 8.36, 9.07], [2.09, 2.09, 9.1], [8.36, 8.36, 9.11], [2.09, 2.09, 11.19], [2.09, 8.36, 11.19], [8.36, 2.09, 11.19], [0.0, 2.09, 13.29], [2.09, 0.0, 13.29], [2.09, 2.09, 13.29], [0.0, 0.0, 13.29], [2.09, 2.09, 15.38], [2.09, 0.0, 15.38], [0.0, 2.09, 15.38], [0.0, 2.09, 17.47], [2.09, 0.0, 17.47], [2.09, 2.09, 17.47], [0.0, 0.0, 17.47], [2.09, 2.09, 19.56], [2.09, 0.0, 19.56], [0.0, 2.09, 19.56], [0.0, 2.09, 21.66], [2.09, -0.0, 21.66], [2.09, 2.09, 21.66], [0.0, -0.0, 21.65], [2.04, 2.06, 23.77], [2.06, 8.35, 23.79], [0.01, 2.09, 23.77], [0.01, 2.1, 26.06], [2.04, 8.36, 25.97], [2.13, 2.1, 25.98], [8.33, 0.03, 25.55], [2.09, 6.27, 7.05], [2.08, 4.18, 6.98], [8.36, 6.27, 6.98], [8.36, 6.27, 9.07], [2.09, 4.18, 9.07], [2.09, 6.27, 9.1], [8.36, 4.18, 9.11], [2.09, 6.27, 11.19], [2.09, 4.18, 11.19], [8.36, 6.27, 11.19], [0.0, 6.27, 13.29], [2.09, 4.18, 13.29], [2.09, 6.27, 13.29], [0.0, 4.18, 13.29], [2.09, 6.27, 15.38], [2.09, 4.18, 15.38], [0.0, 6.27, 15.38], [0.0, 6.27, 17.47], [2.09, 4.18, 17.47], [2.09, 6.27, 17.47], [0.0, 4.18, 17.47], [2.09, 6.27, 19.56], [2.09, 4.18, 19.56], [0.0, 6.27, 19.56], [-0.0, 6.27, 21.66], [2.09, 4.18, 21.67], [2.09, 6.27, 21.67], [0.0, 4.18, 21.65], [2.07, 6.29, 23.76], [2.08, 4.18, 23.76], [-0.0, 6.29, 23.78], [-0.02, 6.33, 25.9], [2.08, 4.17, 25.81], [2.09, 6.24, 25.99], [0.01, 4.18, 25.58], [6.27, 2.09, 7.05], [6.27, 8.36, 6.98], [4.18, 2.09, 6.98], [4.18, 2.09, 9.07], [6.27, 8.36, 9.07], [6.27, 2.09, 9.1], [4.18, 8.36, 9.11], [6.27, 2.09, 11.19], [6.27, 8.36, 11.19], [4.18, 2.09, 11.19], [4.18, 2.09, 13.29], [6.27, 0.0, 13.29], [6.27, 2.09, 13.29], [4.18, 0.0, 13.29], [6.27, 2.09, 15.38], [6.27, 0.0, 15.38], [4.18, 2.09, 15.38], [4.18, 2.09, 17.47], [6.27, 0.0, 17.47], [6.27, 2.09, 17.47], [4.18, 0.0, 17.47], [6.27, 2.09, 19.56], [6.27, 0.0, 19.56], [4.18, 2.09, 19.56], [4.18, 2.09, 21.67], [6.27, 0.0, 21.65], [6.28, 2.09, 21.66], [4.18, -0.0, 21.65], [6.33, 2.03, 23.76], [6.27, 0.0, 23.75], [4.18, 2.08, 23.74], [4.18, 2.04, 25.74], [6.25, 0.01, 26.1], [6.25, 2.14, 25.95], [4.18, 8.34, 25.53], [6.27, 6.27, 7.05], [6.27, 4.18, 6.98], [4.18, 6.27, 6.98], [4.18, 6.27, 9.07], [6.27, 4.18, 9.07], [6.27, 6.27, 9.1], [4.18, 4.18, 9.11], [6.27, 6.27, 11.19], [6.27, 4.18, 11.19], [4.18, 6.27, 11.19], [4.18, 6.27, 13.29], [6.27, 4.18, 13.29], [6.27, 6.27, 13.29], [4.18, 4.18, 13.29], [6.27, 6.27, 15.38], [6.27, 4.18, 15.38], [4.18, 6.27, 15.38], [4.18, 6.27, 17.47], [6.27, 4.18, 17.47], [6.27, 6.27, 17.47], [4.18, 4.18, 17.47], [6.27, 6.27, 19.56], [6.27, 4.18, 19.56], [4.18, 6.27, 19.56], [4.18, 6.27, 21.66], [6.27, 4.18, 21.66], [6.27, 6.28, 21.66], [4.18, 4.18, 21.65], [6.27, 6.35, 23.76], [6.28, 4.19, 23.71], [4.17, 6.27, 23.76], [4.17, 6.28, 25.83], [6.29, 4.19, 25.68], [6.25, 6.24, 25.95], [4.17, 4.19, 25.55], [6.2, 1.15, 40.84], [7.04, 3.66, 39.23], [6.21, 1.16, 37.38], [7.04, 3.66, 35.56], [6.21, 1.15, 33.78], [6.96, 3.64, 31.95], [4.73, 8.35, 28.84], [6.01, 2.47, 28.24], [7.87, 6.16, 40.84], [0.35, 0.31, 39.23], [7.88, 6.18, 37.38], [0.35, 0.32, 35.56], [7.88, 6.17, 33.78], [0.33, 0.42, 32.32], [8.03, 6.21, 30.74], [8.06, 0.29, 29.26], [2.86, 7.84, 40.84], [3.7, 1.98, 39.23], [2.86, 7.85, 37.38], [3.7, 1.99, 35.56], [2.86, 7.84, 33.78], [3.78, 2.05, 31.93], [2.5, 8.04, 30.61], [2.38, 2.05, 28.34], [4.53, 4.49, 40.84], [5.37, 7.0, 39.23], [4.54, 4.51, 37.38], [5.37, 7.01, 35.56], [4.53, 4.5, 33.78], [5.3, 7.08, 31.83], [4.06, 4.27, 29.76], [6.29, 5.95, 28.27], [1.18, 2.82, 40.84], [2.02, 5.33, 39.23], [1.19, 2.83, 37.38], [2.03, 5.34, 35.56], [1.19, 2.83, 33.78], [2.13, 5.16, 32.02], [0.14, 3.66, 29.26], [2.01, 6.19, 28.31]], "largest_force_eV_per_A": 0.042}, "notes_on_the_results": {"warnings": ["The joined cell has rearranged, moving an atom of Hg in HoHg by 2.3 Å, and another search could end elsewhere."]}, "run_times": ["structure search with the learned potential PET-MAD and D3 (180 atoms): 498 s on 16 vCPUs (AMD EPYC).", "r²SCAN+rVV10 potentials and edges of a bulk crystal in our DFT code (7 atoms): 17 s on 16 vCPUs (Intel Xeon).", "HSE06 band edges of a bulk crystal in our DFT code (7 atoms): 4 s on 16 vCPUs (Intel Xeon).", "r²SCAN+rVV10 relaxation of a slab in our DFT code, 3 runs (40 to 180 atoms): 101 to 2,768 s each on 16 vCPUs (AMD EPYC, Intel Xeon).", "r²SCAN+rVV10 single point of a slab in our DFT code, 5 runs (140 to 180 atoms): 97 to 686 s each on 16 vCPUs (AMD EPYC).", "r²SCAN+rVV10 relaxation of a slab in our DFT code, 4 runs (140 to 180 atoms): 67 to 873 s each on 16 vCPUs (AMD EPYC, Intel Xeon).", "r²SCAN+rVV10 single point of a slab in our DFT code, 2 runs (40 atoms): 138 to 142 s each on 16 vCPUs (AMD EPYC)."]}